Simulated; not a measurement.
{"material": "Pm-3m Ba₃SnO(111) on P6₃/mmc MoTe₂(0001)", "family": "metals on semiconductors and insulators", "design": {"substrate": "MoTe2", "film": "Ba3SnO", "fit": 1}, "method": "One abrupt interface between two stoichiometric slabs in vacuum, at 0 K, with the film strained to the substrate. Indices are on the axes of each space group's standard setting. Each crystal was relaxed beforehand in r²SCAN+rVV10 in VASP. The learned potential PET-MAD ranked its faces and endings, and with D3 chose the arrangement, and but for magnetic metals and some other magnets set the film's thinning and inner displacements and each slab's far face, which DFT holds as they are. r²SCAN+rVV10 in our DFT code (PAW, 480 eV, dipole correction) relaxed up to 6 Å on each side of the interface, and the same atoms of each slab alone, for up to three pairs of endings. The values are those of the pair with the highest work of separation less the cost of its two cuts, which is the potential's less what the bare slabs gain in DFT. Band edges are those of the unstrained bulk crystals in HSE06, plus any spin–orbit shift from r²SCAN in VASP, lined up by the atoms' potentials in each slab's middle, and followed to the interface along any field there.", "check_against_measurements": {"summary": "The barriers were compared with published measurements on 249 pairs, whatever face was measured and with a pair's two barriers related by its measured gap, and were 0.45 eV off for electrons and 0.53 for holes (root mean square), with the largest misses on wide gaps. Their differences between two substrates under one metal beat predicting none, though for electrons only narrowly without the gaps of over 5 eV, but those between two metals on one substrate didn't: they were 0.44 eV off against 0.38, though 70% of those measured at 0.2 eV or more had the right sign. The works were compared with those of 62 pairs, mostly from liquid drops on ceramics or glass and then raised by 28% (the median by which the solid metals' calculated surface energies exceed their liquids' measured surface tensions), and were 0.76 J/m² too high on average, most of all on nitrides, SiC and diamond, and their differences were worse than predicting none (1.04 against 0.54 J/m²). The dipole is unchecked. Where two metals' barriers were calculated to differ by 0.65 eV or more, the measured difference was typically a third of that, so a ranking of metals is the calculation's, and may not hold in real contacts. The 25 electron barriers that were calculated at 0.6 eV or less, with 1.5 eV or more for holes, were 0.5 eV too low on average. About a fifth of the library was added after this comparison: most of its magnets, ordered alloys and semimetals, every crystal of over 24 atoms, and those with Pr, Nd or a noble gas. Eleven electron barriers with those metals, seven of them Cr's, were then 0.77 eV off, or 0.43 without Cr on BN, which was 2.2 eV too low. Three more were stopped unfinished.", "properties": {"electron barrier": {"bar": "missed, with an error in a change of substrate of 0.63 eV, against a bar of 0.40 and 1.31 for predicting no change", "least_change_taken_as_resolved": "0.65 eV"}, "hole barrier": {"bar": "missed, with an error in a change of substrate of 0.80 eV, against a bar of 0.40 and 1.71 for predicting no change", "least_change_taken_as_resolved": "0.8 eV"}}, "failed": {"a barrier's change between two metals on one substrate": "an error of 0.44 eV, against a bar of 0.40 and 0.38 for predicting no change", "work of separation": "an error in a change of 1.04 J/m², against a bar of 0.45 and 0.54 for predicting no change"}}, "known_limit": "Against measurements of liquid metals on crystals with a gap, this method's works of separation did worse than predicting no change. They are those of ideal, clean faces, and can be many times the measured ones, above all on diamond, SiC and nitrides.", "warnings": ["Nothing tests how far the two crystals would react in time, or whether this interface could be grown. Other faces, endings or oxygen contents can give very different values."], "caution": "Some of these results are doubtful; see the notes after them.", "substrate": {"formula": "MoTe2", "space_group": "P6_3/mmc", "lattice_lengths_A": [3.546, 3.546, 14.239], "face": "(0001)", "cells_in_the_ending": 1, "outer_planes_before_relaxing": "Te, Mo at 1.8 Å", "on_the_relaxed_bare_face": "each element's outermost atom lies at a depth of 0.0 Å for Te and 1.8 Å for Mo", "hse06_gap_eV": 1.21, "r2scan_rvv10_gap_without_spin_orbit_coupling_eV": 0.9, "spin_orbit_coupling_included": true, "bare_ionisation_energy_eV": 5.14, "bare_electron_affinity_eV": 3.93}, "film": {"formula": "Ba3SnO", "space_group": "Pm-3m", "lattice_lengths_A": [5.438, 5.438, 5.438], "face": "(111)", "cells_in_the_ending": 1, "outer_planes_before_relaxing": "Ba₃Sn, O at 1.6 Å", "on_the_relaxed_bare_face": "each element's outermost atom lies at a depth of 0.0 Å for Ba, 0.1 Å for Sn and 1.4 Å for O", "note": "The lattice lengths are the unstrained crystal's, and the bare levels the strained film's.", "bare_work_function_eV": 2.58}, "fit": "3 cells of Ba₃SnO(111) on 13 of MoTe₂(0001), with [11-2] along [7-5-20], in 141.5 Å² and 216 atoms; the film is strained by −4.0% and −4.0% in the plane and +2.8% along its normal", "values": {"electron_barrier_eV": 0.25, "hole_barrier_eV": 0.96, "work_of_separation_J_per_m2": 0.82, "shortest_distance_across_A": 3.44, "interface_dipole_eV": -1.6}, "standard_errors": {"electron_barrier_eV": 0.13, "hole_barrier_eV": 0.13, "interface_dipole_eV": 0.13}, "definitions": {"electron_barrier_eV": "The substrate's conduction edge less the Fermi level.", "hole_barrier_eV": "The Fermi level less the substrate's valence edge.", "work_of_separation_J_per_m2": "The energy to part the interface into two relaxed slabs, with the film still strained.", "shortest_distance_across_A": "The shortest distance between an atom of the substrate and one of the film.", "interface_dipole_eV": "How far joining raises the film's levels against the substrate's, from where a common vacuum level puts them.", "standard_errors": "Rough allowances for tied endings, a field in a slab, charge in r²SCAN's bands or a semimetal's gap on the k-mesh. They aren't statistical, and leave out the method's own error."}, "search": ["the learned potential PET-MAD, with D3's dispersion, relaxed 48 placings of 2 pairs of endings, and has a work of separation of 0.84 J/m² for this one", "MoTe₂ ends, before relaxing and in one cell of its face, in Te, Mo at 1.8 Å", "Ba₃SnO ends, before relaxing and in one cell of its face, in Ba₃Sn, O at 1.6 Å"], "other_endings": ["in the same DFT with Ba₃SnO ending in O, Ba₃Sn at 1.6 Å, which ranks 0.22 J/m² behind: electron barrier 0.17 eV, hole barrier 1.04 eV, dipole −1.54 eV and work of separation 0.58 J/m², with a bare work function of 2.56 eV for Ba₃SnO and O–Te nearest across (its joined cell's furthest atom, of O, moved 1.02 Å; less sure, for charge in r²SCAN's own bands)"], "bonding": "shortest distance across 3.44 Å (Ba–Te, the film's atom first); contacts within 1.17 times their covalent radii and 0.7 Å of both atoms' shortest: Ba–Te 14.8 per nm² at 3.44–4.01 Å", "structure": {"cell_A": [[-3.546, 12.283, 0.0], [-8.865, -9.212, 0.0], [0.0, 0.0, 51.84]], "symbols": "Te Mo Te Te Mo Te Te Mo Te Te Mo Te Te Mo Te Te Mo Te Te Mo Te Te Mo Te Te Mo Te Te Mo Te Te Mo Te Te Mo Te Te Mo Te Te Mo Te Te Mo Te Te Mo Te Te Mo Te Te Mo Te Te Mo Te Te Mo Te Te Mo Te Te Mo Te Te Mo Te Te Mo Te Te Mo Te Te Mo Te Te Mo Te Te Mo Te Te Mo Te Te Mo Te Te Mo Te Te Mo Te Te Mo Te Te Mo Te Te Mo Te Te Mo Te Te Mo Te Te Mo Te Te Mo Te Te Mo Te Te Mo Te Te Mo Te Te Mo Te Te Mo Te Te Mo Te Te Mo Te Te Mo Te Te Mo Te Te Mo Te Te Mo Te Te Mo Te Te Mo Te O Ba Ba Ba Sn O Ba Ba Ba Sn O Ba Ba Ba Sn O Ba Ba Ba Sn O Ba Ba Ba Sn O Ba Ba Ba Sn O Ba Ba Ba Sn O Ba Ba Ba Sn O Ba Ba Ba Sn O Ba Ba Ba Sn O Ba Ba Ba Sn O Ba Ba Ba Sn", "substrate_atoms": 156, "positions_from_the_learned_potential_A": [[-5.32, -5.12, 6.64], [-7.1, -4.09, 8.43], [-5.32, -5.12, 10.22], [-7.09, -4.09, 13.7], [-5.32, -5.12, 15.5], [-7.09, -4.09, 17.29], [-5.32, -5.12, 20.82], [-7.09, -4.09, 22.62], [-5.32, -5.12, 24.41], [-7.06, -4.12, 27.9], [-5.33, -5.13, 29.73], [-7.09, -4.12, 31.56], [-7.1, -2.05, 6.64], [-8.87, -1.02, 8.43], [-7.1, -2.05, 10.22], [-8.86, -1.02, 13.7], [-7.09, -2.05, 15.5], [-8.86, -1.02, 17.29], [-7.09, -2.05, 20.82], [-8.86, -1.02, 22.62], [-7.09, -2.05, 24.41], [-8.83, -1.05, 27.89], [-7.08, -2.1, 29.72], [-8.82, -1.0, 31.46], [-8.87, 1.02, 6.64], [-10.64, 2.05, 8.43], [-8.87, 1.02, 10.22], [-10.64, 2.05, 13.7], [-8.86, 1.02, 15.5], [-10.64, 2.05, 17.29], [-8.86, 1.02, 20.82], [-10.64, 2.05, 22.62], [-8.86, 1.02, 24.41], [-10.65, 2.04, 27.89], [-8.85, 1.03, 29.65], [-10.62, 2.0, 31.47], [-3.55, -2.05, 6.64], [-5.33, -1.02, 8.43], [-3.55, -2.05, 10.22], [-5.32, -1.02, 13.7], [-3.55, -2.05, 15.5], [-5.32, -1.02, 17.29], [-3.55, -2.05, 20.82], [-5.32, -1.02, 22.62], [-3.55, -2.05, 24.41], [-5.31, -1.04, 27.92], [-3.53, -2.03, 29.73], [-5.34, -1.02, 31.49], [-5.32, 1.02, 6.64], [-7.1, 2.05, 8.43], [-5.32, 1.02, 10.22], [-7.09, 2.05, 13.7], [-5.32, 1.02, 15.5], [-7.09, 2.05, 17.29], [-5.32, 1.02, 20.82], [-7.09, 2.05, 22.62], [-5.32, 1.02, 24.41], [-7.07, 2.07, 27.89], [-5.33, 1.03, 29.7], [-7.12, 2.05, 31.48], [-7.1, 4.09, 6.64], [-8.87, 5.12, 8.43], [-7.1, 4.09, 10.22], [-8.86, 5.12, 13.7], [-7.09, 4.09, 15.5], [-8.86, 5.12, 17.29], [-7.09, 4.09, 20.82], [-8.86, 5.12, 22.62], [-7.09, 4.09, 24.41], [-8.84, 5.11, 27.92], [-7.04, 4.1, 29.72], [-8.85, 5.07, 31.48], [-1.78, 1.02, 6.64], [-3.55, 2.05, 8.43], [-1.78, 1.02, 10.22], [-3.55, 2.05, 13.7], [-1.77, 1.02, 15.5], [-3.55, 2.05, 17.29], [-1.77, 1.02, 20.82], [-3.55, 2.05, 22.62], [-1.77, 1.02, 24.41], [-3.55, 2.05, 27.91], [-1.78, 0.99, 29.7], [-3.55, 2.07, 31.46], [-3.55, 4.09, 6.64], [-5.33, 5.12, 8.43], [-3.55, 4.09, 10.22], [-5.32, 5.12, 13.7], [-3.55, 4.09, 15.5], [-5.32, 5.12, 17.29], [-3.55, 4.09, 20.82], [-5.32, 5.12, 22.62], [-3.55, 4.09, 24.41], [-5.3, 5.14, 27.9], [-3.55, 4.12, 29.7], [-5.28, 5.12, 31.55], [-5.32, 7.17, 6.64], [-7.1, 8.19, 8.43], [-5.32, 7.16, 10.22], [-7.09, 8.19, 13.7], [-5.32, 7.17, 15.5], [-7.09, 8.19, 17.29], [-5.32, 7.17, 20.82], [-7.09, 8.19, 22.62], [-5.32, 7.17, 24.41], [-7.08, 8.18, 27.95], [-5.28, 7.15, 29.73], [-7.08, 8.17, 31.5], [-10.64, 4.09, 6.64], [-8.87, -7.16, 8.43], [-10.64, 4.09, 10.22], [-8.86, -7.17, 13.7], [-10.64, 4.09, 15.5], [-8.86, -7.17, 17.29], [-10.64, 4.09, 20.82], [-8.86, -7.17, 22.62], [-10.64, 4.09, 24.41], [-8.85, -7.18, 27.91], [-10.62, 4.06, 29.7], [-8.86, -7.19, 31.45], [-8.87, -5.12, 6.64], [-1.78, 5.12, 8.43], [-8.87, -5.12, 10.22], [-1.77, 5.12, 13.7], [-8.86, -5.12, 15.5], [-1.77, 5.12, 17.29], [-8.86, -5.12, 20.82], [-1.77, 5.12, 22.62], [-8.86, -5.12, 24.41], [-1.75, 5.12, 27.91], [-8.81, -5.12, 29.7], [-1.73, 5.12, 31.45], [-10.64, -2.05, 6.64], [-3.55, 8.19, 8.43], [-10.64, -2.05, 10.22], [-3.55, 8.19, 13.7], [-10.64, -2.05, 15.5], [-3.55, 8.19, 17.29], [-10.64, -2.05, 20.82], [-3.55, 8.19, 22.62], [-10.64, -2.05, 24.41], [-3.54, 8.2, 27.91], [-10.61, -2.03, 29.7], [-3.5, 8.21, 31.49], [-3.55, 10.24, 6.64], [-1.78, -1.02, 8.43], [-3.55, 10.24, 10.22], [-1.77, -1.02, 13.7], [-3.55, 10.24, 15.5], [-1.77, -1.02, 17.29], [-3.55, 10.24, 20.82], [-1.77, -1.02, 22.62], [-3.55, 10.24, 24.41], [-1.79, -1.04, 27.9], [-3.57, 10.25, 29.72], [-1.77, -1.01, 31.55], [-10.0, 5.05, 45.2], [-8.47, 6.62, 44.49], [-8.58, -6.7, 44.47], [-9.41, 2.94, 44.5], [-4.1, 11.19, 44.01], [-7.06, 8.12, 42.58], [-5.58, 9.66, 41.08], [-5.57, -3.66, 41.08], [-6.47, 6.09, 41.07], [-10.01, 5.05, 40.92], [-4.1, 11.19, 39.41], [-11.44, 3.47, 37.91], [-7.93, 4.57, 37.79], [-7.05, -5.2, 37.95], [-7.05, 8.12, 37.6], [-10.0, 5.12, 35.97], [-8.69, 6.79, 34.55], [-5.08, 7.39, 34.53], [-3.87, -2.06, 34.52], [-7.73, -3.08, 34.9], [-2.91, 7.1, 45.2], [-10.24, -0.55, 44.49], [-5.03, 7.63, 44.47], [-2.32, 4.99, 44.5], [-5.87, 4.03, 44.01], [-8.83, 0.96, 42.58], [-7.36, 2.49, 41.08], [-10.89, 1.46, 41.08], [-8.24, -1.08, 41.07], [-2.92, 7.1, 40.92], [-5.88, 4.03, 39.41], [-4.39, 5.57, 37.94], [-9.72, -2.57, 37.9], [-3.56, 9.13, 37.8], [-8.83, 0.95, 37.56], [-2.98, 7.08, 35.96], [-10.39, -0.57, 34.54], [-6.74, 0.39, 34.54], [-9.36, 3.08, 34.53], [-4.02, 11.24, 34.91], [-4.68, -0.07, 45.2], [-3.15, 1.5, 44.49], [-6.8, 0.47, 44.47], [-4.09, -2.18, 44.5], [-7.64, -3.14, 44.01], [-1.74, 3.0, 42.58], [-9.13, -4.67, 41.08], [-3.8, 3.51, 41.08], [-1.15, 0.97, 41.07], [-4.7, -0.07, 40.92], [-7.65, -3.14, 39.41], [-6.14, -1.64, 37.8], [-2.64, -0.58, 37.94], [-5.34, 1.96, 37.9], [-1.73, 3.0, 37.75], [-4.65, -0.1, 35.97], [-3.13, 1.47, 34.78], [-8.58, -6.65, 34.8], [-2.38, 4.98, 34.78], [-5.87, 3.93, 34.9]], "relaxed_positions_A": [[-5.32, -5.12, 6.64], [-7.1, -4.09, 8.43], [-5.32, -5.12, 10.22], [-7.09, -4.09, 13.7], [-5.32, -5.12, 15.5], [-7.09, -4.09, 17.29], [-5.32, -5.12, 20.82], [-7.09, -4.09, 22.62], [-5.32, -5.12, 24.41], [-7.06, -4.11, 27.84], [-5.36, -5.09, 29.71], [-7.1, -4.11, 31.57], [-7.1, -2.05, 6.64], [-8.87, -1.02, 8.43], [-7.1, -2.05, 10.22], [-8.86, -1.02, 13.7], [-7.09, -2.05, 15.5], [-8.86, -1.02, 17.29], [-7.09, -2.05, 20.82], [-8.86, -1.02, 22.62], [-7.09, -2.05, 24.41], [-8.83, -1.05, 27.88], [-7.1, -2.14, 29.71], [-8.82, -1.0, 31.46], [-8.87, 1.02, 6.64], [-10.64, 2.05, 8.43], [-8.87, 1.02, 10.22], [-10.64, 2.05, 13.7], [-8.86, 1.02, 15.5], [-10.64, 2.05, 17.29], [-8.86, 1.02, 20.82], [-10.64, 2.05, 22.62], [-8.86, 1.02, 24.41], [-10.66, 2.03, 27.87], [-8.85, 1.02, 29.63], [-10.63, 2.0, 31.47], [-3.55, -2.05, 6.64], [-5.33, -1.02, 8.43], [-3.55, -2.05, 10.22], [-5.32, -1.02, 13.7], [-3.55, -2.05, 15.5], [-5.32, -1.02, 17.29], [-3.55, -2.05, 20.82], [-5.32, -1.02, 22.62], [-3.55, -2.05, 24.41], [-5.32, -1.04, 27.94], [-3.49, -2.03, 29.71], [-5.32, -1.01, 31.46], [-5.32, 1.02, 6.64], [-7.1, 2.05, 8.43], [-5.32, 1.02, 10.22], [-7.09, 2.05, 13.7], [-5.32, 1.02, 15.5], [-7.09, 2.05, 17.29], [-5.32, 1.02, 20.82], [-7.09, 2.05, 22.62], [-5.32, 1.02, 24.41], [-7.08, 2.07, 27.87], [-5.33, 1.06, 29.69], [-7.12, 2.05, 31.48], [-7.1, 4.09, 6.64], [-8.87, 5.12, 8.43], [-7.1, 4.09, 10.22], [-8.86, 5.12, 13.7], [-7.09, 4.09, 15.5], [-8.86, 5.12, 17.29], [-7.09, 4.09, 20.82], [-8.86, 5.12, 22.62], [-7.09, 4.09, 24.41], [-8.84, 5.11, 27.94], [-7.0, 4.1, 29.71], [-8.86, 5.08, 31.46], [-1.78, 1.02, 6.64], [-3.55, 2.05, 8.43], [-1.78, 1.02, 10.22], [-3.55, 2.05, 13.7], [-1.77, 1.02, 15.5], [-3.55, 2.05, 17.29], [-1.77, 1.02, 20.82], [-3.55, 2.05, 22.62], [-1.77, 1.02, 24.41], [-3.54, 2.05, 27.9], [-1.78, 0.94, 29.67], [-3.53, 2.06, 31.43], [-3.55, 4.09, 6.64], [-5.33, 5.12, 8.43], [-3.55, 4.09, 10.22], [-5.32, 5.12, 13.7], [-3.55, 4.09, 15.5], [-5.32, 5.12, 17.29], [-3.55, 4.09, 20.82], [-5.32, 5.12, 22.62], [-3.55, 4.09, 24.41], [-5.32, 5.14, 27.85], [-3.61, 4.13, 29.67], [-5.29, 5.11, 31.56], [-5.32, 7.17, 6.64], [-7.1, 8.19, 8.43], [-5.32, 7.16, 10.22], [-7.09, 8.19, 13.7], [-5.32, 7.17, 15.5], [-7.09, 8.19, 17.29], [-5.32, 7.17, 20.82], [-7.09, 8.19, 22.62], [-5.32, 7.17, 24.41], [-7.08, 8.18, 27.94], [-5.31, 7.11, 29.7], [-7.08, 8.17, 31.5], [-10.64, 4.09, 6.64], [-8.87, -7.16, 8.43], [-10.64, 4.09, 10.22], [-8.86, -7.17, 13.7], [-10.64, 4.09, 15.5], [-8.86, -7.17, 17.29], [-10.64, 4.09, 20.82], [-8.86, -7.17, 22.62], [-10.64, 4.09, 24.41], [-8.86, -7.17, 27.9], [-10.65, 4.05, 29.68], [-8.88, -7.17, 31.43], [-8.87, -5.12, 6.64], [-1.78, 5.12, 8.43], [-8.87, -5.12, 10.22], [-1.77, 5.12, 13.7], [-8.86, -5.12, 15.5], [-1.77, 5.12, 17.29], [-8.86, -5.12, 20.82], [-1.77, 5.12, 22.62], [-8.86, -5.12, 24.41], [-1.76, 5.11, 27.9], [-8.78, -5.08, 29.67], [-1.75, 5.1, 31.43], [-10.64, -2.05, 6.64], [-3.55, 8.19, 8.43], [-10.64, -2.05, 10.22], [-3.55, 8.19, 13.7], [-10.64, -2.05, 15.5], [-3.55, 8.19, 17.29], [-10.64, -2.05, 20.82], [-3.55, 8.19, 22.62], [-10.64, -2.05, 24.41], [-3.54, 8.2, 27.93], [-10.59, -2.05, 29.68], [-3.51, 8.19, 31.46], [-3.55, 10.24, 6.64], [-1.78, -1.02, 8.43], [-3.55, 10.24, 10.22], [-1.77, -1.02, 13.7], [-3.55, 10.24, 15.5], [-1.77, -1.02, 17.29], [-3.55, 10.24, 20.82], [-1.77, -1.02, 22.62], [-3.55, 10.24, 24.41], [-1.78, -1.05, 27.85], [-3.6, 10.28, 29.71], [-1.77, -1.01, 31.56], [-10.0, 5.05, 45.24], [-8.47, 6.62, 44.53], [-8.58, -6.7, 44.5], [-9.41, 2.94, 44.53], [-4.1, 11.19, 44.05], [-7.06, 8.12, 42.62], [-5.58, 9.66, 41.12], [-5.57, -3.65, 41.11], [-6.47, 6.09, 41.11], [-10.01, 5.05, 40.96], [-4.1, 11.19, 39.44], [-11.42, 3.46, 37.94], [-7.94, 4.59, 37.85], [-7.07, -5.18, 37.94], [-7.06, 8.12, 37.59], [-9.99, 5.09, 36.02], [-8.73, 6.79, 34.55], [-5.07, 7.35, 34.54], [-3.84, -2.03, 34.54], [-7.73, -3.11, 34.98], [-2.91, 7.1, 45.24], [-10.24, -0.55, 44.53], [-5.03, 7.64, 44.5], [-2.32, 4.99, 44.53], [-5.87, 4.03, 44.05], [-8.83, 0.96, 42.62], [-7.36, 2.49, 41.12], [-10.89, 1.46, 41.11], [-8.24, -1.08, 41.11], [-2.92, 7.1, 40.96], [-5.88, 4.03, 39.44], [-4.4, 5.55, 37.93], [-9.72, -2.55, 37.94], [-3.56, 9.13, 37.84], [-8.83, 0.95, 37.62], [-2.96, 7.1, 36.01], [-10.43, -0.51, 34.59], [-6.76, 0.32, 34.59], [-9.3, 3.09, 34.58], [-4.03, 11.24, 34.98], [-4.68, -0.07, 45.24], [-3.15, 1.5, 44.53], [-6.8, 0.47, 44.5], [-4.09, -2.18, 44.53], [-7.64, -3.14, 44.05], [-1.74, 3.01, 42.62], [-9.13, -4.67, 41.12], [-3.8, 3.51, 41.11], [-1.15, 0.97, 41.11], [-4.7, -0.06, 40.96], [-7.65, -3.14, 39.44], [-6.13, -1.64, 37.84], [-2.63, -0.57, 37.94], [-5.36, 1.95, 37.94], [-1.74, 3.0, 37.78], [-4.67, -0.09, 36.01], [-3.21, 1.53, 34.81], [-8.59, -6.76, 34.84], [-2.28, 5.02, 34.82], [-5.85, 3.94, 34.98]], "largest_force_eV_per_A": 0.06}, "notes_on_the_results": {"warnings": ["Ba₃SnO has few states at its Fermi level, which its faces, strain or doping can therefore move, and it's calculated without spin–orbit coupling. On this k-mesh its slab shows a gap of 0.27 eV, within which that level is unsure, and the standard errors allow half of it."]}, "run_times": ["structure search with the learned potential PET-MAD and D3 (216 atoms): 341 s on 16 vCPUs (AMD EPYC).", "r²SCAN+rVV10 potentials and edges of a bulk crystal in our DFT code (6 atoms): 4 s on 16 vCPUs (AMD EPYC).", "HSE06 band edges of a bulk crystal in our DFT code (6 atoms): 31 s on 16 vCPUs (Intel Xeon).", "r²SCAN+rVV10 relaxation of a slab in our DFT code, 2 runs (156 to 216 atoms): 235 to 1,733 s each on 16 vCPUs (Intel Xeon).", "r²SCAN+rVV10 single point of a slab in our DFT code, 2 runs (156 to 216 atoms): 162 to 1,494 s each on 16 vCPUs (AMD EPYC, Intel Xeon).", "r²SCAN+rVV10 relaxation of a slab in our DFT code, 2 runs (60 atoms): 172 to 308 s each on 16 vCPUs (AMD EPYC).", "r²SCAN+rVV10 single point of a slab in our DFT code, 2 runs (60 atoms): 93 to 101 s each on 16 vCPUs (AMD EPYC).", "r²SCAN+rVV10 relaxation of a slab in our DFT code (216 atoms): 1,994 s on 60 vCPUs (AMD EPYC).", "r²SCAN+rVV10 single point of a slab in our DFT code (216 atoms): 1,020 s on 60 vCPUs (Intel Xeon)."]}